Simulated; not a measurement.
{"property": "segregation of a dopant, solute or vacancy to a planar fault", "host": "AlN", "host_structure": "wurtzite", "fault": "I2 stacking fault on (0 0 0 1)", "guest": "Sb on a site of N, neutral", "series": ["Guests on sites of N at the I2 stacking fault on (0 0 0 1) in wurtzite AlN"], "definition": "A segregation energy is that of the cell with the guest at a site, less that with it at the reference, 12.2 Å from the fault's middle. A negative one means that the fault binds the guest. The record is for this charge alone, which needn't be the stable one.", "method": "r²SCAN, with plane waves and PAW, in a fixed periodic cell of 240 sites, in which the faults lie 25 Å apart and the guest 10.8 Å from its images. The learned potential PET-MAD, which knows no charge, relaxed 24 starts, with the guest or its neighbours pushed off each site. r²SCAN relaxed every atom, from each ideal site and from a form off it, shaken and without symmetry. The plane waves faded out smoothly about a cutoff of 510 eV, with Gaussian smearing of 0.01 eV, and energies are taken to zero width. The k-mesh was 2×2×1, shifted off Γ. The DFT code's search for lower electronic states ran on each final structure, and included magnetic ones. HSE06 and PBEsol repeated the main sites as single points on r²SCAN's structures, at 480 and 480 eV. The structures were scaled by 1.002 for PBEsol, which brings the pure host to that functional's own volume. There is no spin–orbit coupling, and no vibration or temperature. Neighbours are listed out to 2.30 Å, or to 1.22 times the nearest one's distance if that is more.", "known_errors": "No segregation energy has been checked against a measurement. Wider or longer cells moved ten guests' energies by 0.003 eV (3%) on average, and at most by 0.019. A search with about three times the starts, and harder shakes, changed one of 32 cases drawn at random by over 0.01 eV: an interstitial H, by 0.08. None of those guests had a lone pair.", "segregation_energy_on_the_site_nearest_the_fault's_middle_eV": {"r2SCAN": -0.426, "HSE06": -0.445, "PBEsol": -0.4}, "agreement": "The methods agree on the sign. They span 0.045, or 11% of their mean size.", "sites": [{"height_ang": -0.31, "segregation_energy_eV": {"r2SCAN": -0.426, "HSE06": -0.445, "PBEsol": -0.4}, "r2SCAN": {"without_the_guest": {"stacking": "cubic", "neighbours_ang": "3 Al at 1.894, 1 Al at 1.909", "bader_charge_e": -2.49}, "neighbours_ang": "3 Al at 2.355, 1 Al at 2.403", "move_off_the_site_ang": 0.12, "bader_charge_e": -2.17, "gap_on_a_mesh_that_misses_the_band_edges_eV": 2.75}}, {"height_ang": 2.21, "segregation_energy_eV": {"r2SCAN": -0.138, "HSE06": -0.15, "PBEsol": -0.126}, "r2SCAN": {"without_the_guest": {"stacking": "cubic", "neighbours_ang": "3 Al at 1.894, 1 Al at 1.908", "bader_charge_e": -2.5}, "neighbours_ang": "3 Al at 2.353, 1 Al at 2.360", "move_off_the_site_ang": 0.04, "bader_charge_e": -2.2, "gap_on_a_mesh_that_misses_the_band_edges_eV": 3.12}}, {"height_ang": -2.81, "segregation_energy_eV": {"r2SCAN": -0.129}, "r2SCAN": {"without_the_guest": {"stacking": "hexagonal", "neighbours_ang": "3 Al at 1.890, 1 Al at 1.896", "bader_charge_e": -2.5}, "neighbours_ang": "3 Al at 2.352, 1 Al at 2.405", "move_off_the_site_ang": 0.08, "bader_charge_e": -2.18, "gap_on_a_mesh_that_misses_the_band_edges_eV": 2.78}}, {"height_ang": 4.71, "segregation_energy_eV": {"r2SCAN": 0.153}, "r2SCAN": {"without_the_guest": {"stacking": "hexagonal", "neighbours_ang": "3 Al at 1.890, 1 Al at 1.896", "bader_charge_e": -2.5}, "neighbours_ang": "3 Al at 2.352, 1 Al at 2.363", "move_off_the_site_ang": 0.03, "bader_charge_e": -2.21, "gap_on_a_mesh_that_misses_the_band_edges_eV": 3.34}}, {"height_ang": -10.29, "segregation_energy_eV": {"r2SCAN": 0.0}, "r2SCAN": {"without_the_guest": {"stacking": "hexagonal", "neighbours_ang": "3 Al at 1.890, 1 Al at 1.896", "bader_charge_e": -2.5}, "neighbours_ang": "3 Al at 2.357, 1 Al at 2.401", "move_off_the_site_ang": 0.11, "bader_charge_e": -2.2, "gap_on_a_mesh_that_misses_the_band_edges_eV": 3.12}}, {"height_ang": 12.18, "role": "the reference", "stands_at_eV": 0.0, "r2SCAN": {"without_the_guest": {"stacking": "hexagonal", "neighbours_ang": "3 Al at 1.890, 1 Al at 1.896", "bader_charge_e": -2.5}, "neighbours_ang": "3 Al at 2.357, 1 Al at 2.401", "move_off_the_site_ang": 0.11, "bader_charge_e": -2.2, "gap_on_a_mesh_that_misses_the_band_edges_eV": 3.19}}], "change_in_the_fault's_energy_for_each_percent_of_those_sites_mJ_per_m2": {"about": "It's an estimate for dilute guests spread at random, with no segregation. One part sums the energies on the 4 atomic planes of N nearest the fault, and is uncertain by about 0.4, from the reference alone. The other is from the fault's own stress, as each per cent changes the lattice by +0.391%, taken as alike along all axes.", "r2SCAN": 1.0, "its_parts": {"from_the_sites": -10.4, "from_the_lattice": 11.4}}, "relaxation_volume_at_the_reference_from_the_cell's_pressure_r2SCAN_ang3": 24.5, "clean_fault_r2SCAN": {"energy_mJ_per_m2": 210, "expansion_along_the_normal_ang": 0.069, "volume_for_each_site_ang3": 10.44}, "perfect_crystal_r2SCAN": {"space_group": "P6_3mc (186)", "unstrained_cell_to_which_the_indices_refer": {"a_ang": 3.107, "b_ang": 3.107, "c_ang": 4.979, "alpha": 90.0, "beta": 90.0, "gamma": 120.0}, "bulk_modulus_at_fixed_shape_and_sites_GPa": 211, "unstrained_gap_eV": 4.91}, "structures_r2SCAN": {"about": "The atoms are those nearest the guest, in Å from it, with z along the fault's normal.", "cell_ang": [[9.321, -5.382, 0.0], [0.0, 10.763, 0.0], [-1.554, -0.897, 24.964]], "at_a_height_of_-0.31_ang": ["Sb 0.000 0.000 0.000", "Al 1.894 1.093 0.873", "Al 0.000 -2.187 0.873", "Al -1.894 1.093 0.873", "Al 0.000 0.000 -2.403", "N -1.637 -0.945 -2.531", "N 1.637 -0.945 -2.531", "N 0.000 1.890 -2.531", "N 1.629 2.797 0.124", "N 3.237 0.012 0.124", "N -1.608 -2.809 0.124", "N 1.608 -2.809 0.124", "N -3.237 0.012 0.124", "N -1.629 2.797 0.124", "N 1.627 0.940 2.749", "N 0.000 -1.879 2.749", "N -1.628 0.940 2.749"], "at_the_reference": ["Sb 0.000 0.000 0.000", "Al -1.896 1.094 0.873", "Al 0.000 -2.189 0.873", "Al 1.896 1.095 0.873", "Al 0.000 0.000 -2.401", "Al 0.000 0.000 3.140", "N 1.635 0.944 -2.544", "N 0.000 -1.888 -2.544", "N -1.635 0.944 -2.544", "N 1.639 2.786 0.119", "N 3.232 0.026 0.119", "N 1.593 -2.812 0.119", "N -1.594 -2.812 0.119", "N -3.232 0.026 0.119", "N -1.639 2.786 0.119", "N -1.631 0.941 2.724", "N 0.000 -1.883 2.724", "N 1.631 0.941 2.724"]}, "run_times": ["r²SCAN relaxation of the perfect crystal, in the DFT code (4 atoms): 10 s on 8 vCPUs (AMD EPYC).", "r²SCAN relaxation of a fault, with single points of it and of the perfect crystal, in the DFT code (20 atoms): 39 s on 16 vCPUs (AMD EPYC).", "a search of a guest's sites and forms on the learned potential PET-MAD (240 atoms): 267 s on 16 vCPUs (AMD EPYC).", "r²SCAN runs of the wide cell without a guest, in the DFT code, 2 runs (240 atoms): 31 to 79 s each on 16 vCPUs (AMD EPYC, Intel Xeon).", "r²SCAN relaxation and single point of a guest at one site, in the DFT code, 12 runs (240 atoms): 160 to 573 s each on 16 vCPUs (AMD EPYC, Intel Xeon).", "HSE06 single points on r²SCAN's structures, in the DFT code (240 atoms): 2,109 s on 32 vCPUs (AMD EPYC 9755).", "PBEsol search for the perfect crystal's volume, in the DFT code (4 atoms): 4 s on 8 vCPUs (AMD EPYC).", "PBEsol single points on r²SCAN's structures, in the DFT code, 3 runs (240 atoms): 99 to 152 s each on 16 vCPUs (AMD EPYC 9755, Intel Xeon)."]}